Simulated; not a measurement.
{"material": "Fm-3m SrCl₂(111) on Pna2₁ LiB₃O₅(210)", "family": "junctions of semiconductors and insulators", "design": {"substrate": "LiB3O5", "film": "SrCl2", "fit": 1}, "method": "One abrupt interface between two stoichiometric slabs in vacuum, at 0 K, with the film strained to the substrate. Indices are on the axes of each space group's standard setting. Each crystal was relaxed beforehand in r²SCAN+rVV10 in VASP. The learned potential PET-MAD ranked its faces and endings, and with D3 chose the arrangement, and but for magnetic metals and some other magnets set the film's thinning and inner displacements and each slab's far face, which DFT holds as they are. r²SCAN+rVV10 in our DFT code (PAW, 480 eV, dipole correction) relaxed up to 6 Å on each side of the interface, and the same atoms of each slab alone, for up to three pairs of endings. The values are those of the pair with the highest work of separation less the cost of its two cuts, which is the potential's less what the bare slabs gain in DFT. Band edges are those of the unstrained bulk crystals in HSE06, plus any spin–orbit shift from r²SCAN in VASP, lined up by the atoms' potentials in each slab's middle, and followed to the interface along any field there.", "check_against_measurements": {"summary": "The valence offsets were compared with published measurements on 103 pairs, whatever face was measured, and the conduction offsets on 40, many of them derived from measured gaps. They were 0.91 and 0.93 eV off (root mean square). Half of the valence offsets were within 0.38 eV, but 19 missed by over 1 eV, and the worst by 3.9 eV. Sorted afterwards, those with a face that is said to be made neutral by a partly filled plane, or with a warning of a field, did no better than predicting no change, and those with a gap of over 6 eV were about 1.2 eV off. The work and the dipole are unchecked. About a fifth of the library was added after this comparison: most of its magnets, ordered alloys and semimetals, every crystal of over 24 atoms, and those with Pr, Nd or a noble gas.", "properties": {"valence offset": {"bar": "missed, with a mean error in a change of 0.92 eV, against a bar of 0.35 and 1.76 for predicting no change", "least_change_taken_as_resolved": "0.95 eV"}, "conduction offset": {"bar": "missed, with a mean error in a change of 0.70 eV, against a bar of 0.35 and 1.42 for predicting no change", "least_change_taken_as_resolved": "0.95 eV"}}}, "known_limit": "Our DFT code often warns that a k-mesh, which is shifted off Γ, lacks the crystal's symmetry. For 107 bulk crystals with that warning, the HSE06 gaps were within 0.1 eV of VASP's. Its effect on the slabs is untested.", "warnings": ["Only those faces of LiB₃O₅ that have small cells were tried, so it may have one of lower energy.", "Nothing tests how far the two crystals would react in time, or whether this interface could be grown. Other faces, endings or oxygen contents can give very different values."], "caution": "Some of these results are doubtful; see the notes after them.", "substrate": {"formula": "LiB3O5", "space_group": "Pna2_1", "lattice_lengths_A": [8.302, 7.328, 5.168], "face": "(210)", "cells_in_the_ending": 1, "outer_planes_before_relaxing": "BO, LiO₂ at 0.4 Å, BO at 0.8 Å, LiBO₃ at 1.2 Å (the cut goes through a plane of LiB₂O₄, and leaves it partly filled, with BO)", "on_the_relaxed_bare_face": "each element's outermost atom lies at a depth of 0.0 Å for O, 0.5 Å for B and 0.8 Å for Li", "hse06_gap_eV": 8.42, "r2scan_rvv10_gap_without_spin_orbit_coupling_eV": 7.15, "spin_orbit_coupling_included": false, "bare_ionisation_energy_eV": 9.25, "bare_electron_affinity_eV": 0.84}, "film": {"formula": "SrCl2", "space_group": "Fm-3m", "lattice_lengths_A": [6.962, 6.962, 6.962], "face": "(111)", "cells_in_the_ending": 1, "outer_planes_before_relaxing": "Cl, Sr at 1.0 Å, Cl at 2.0 Å", "on_the_relaxed_bare_face": "each element's outermost atom lies at a depth of 0.0 Å for Cl and 1.1 Å for Sr", "note": "The lattice lengths are the unstrained crystal's, and the bare levels the strained film's.", "hse06_gap_eV": 6.65, "r2scan_rvv10_gap_without_spin_orbit_coupling_eV": 5.85, "spin_orbit_coupling_included": true, "bare_ionisation_energy_eV": 8.01, "bare_electron_affinity_eV": 1.37}, "fit": "4 cells of SrCl₂(111) on 1 of LiB₃O₅(210), with [10-1] along [001], in 87.0 Å² and 240 atoms; the film is strained by +5.0% and −1.2% in the plane and −1.8% along its normal", "values": {"valence_offset_eV": 1.13, "conduction_offset_eV": -0.65, "work_of_separation_J_per_m2": 0.53, "shortest_distance_across_A": 1.96, "interface_dipole_eV": -0.11, "alignment": "straddling (type I), with the lower conduction edge in SrCl₂ and the higher valence edge in SrCl₂"}, "standard_errors": {}, "definitions": {"valence_offset_eV": "The film's valence edge less the substrate's.", "conduction_offset_eV": "The film's conduction edge less the substrate's.", "work_of_separation_J_per_m2": "The energy to part the interface into two relaxed slabs, with the film still strained.", "shortest_distance_across_A": "The shortest distance between an atom of the substrate and one of the film.", "interface_dipole_eV": "How far joining raises the film's levels against the substrate's, from where a common vacuum level puts them."}, "search": ["the learned potential PET-MAD, with D3's dispersion, relaxed 32 placings, and has a work of separation of 0.55 J/m² for this one", "LiB₃O₅ ends, before relaxing and in one cell of its face, in BO, LiO₂ at 0.4 Å, BO at 0.8 Å, LiBO₃ at 1.2 Å (the cut goes through a plane of LiB₂O₄, and leaves it partly filled, with BO)", "SrCl₂ ends, before relaxing and in one cell of its face, in Cl, Sr at 1.0 Å, Cl at 2.0 Å"], "other_endings": [], "bonding": "shortest distance across 1.96 Å (Cl–B, the film's atom first); contacts within 1.17 times their covalent radii and 0.7 Å of both atoms' shortest: Cl–B 1.1 per nm² at 1.96 Å, Cl–Li 2.3 per nm² at 2.28–2.30 Å, Sr–O 3.4 per nm² at 2.43–2.96 Å", "structure": {"cell_A": [[5.168, 0.0, 0.0], [0.0, 16.844, 0.0], [0.0, 0.0, 50.4]], "symbols": "O B O Li O O B Li O O O B B O O O B B B B O O O B B O O O Li B O O Li O B O O B O Li O O B Li O O O B B O O O B B B B O O O B B O O O Li B O O Li O B O O B O Li O O B Li O O O B B O O O B B B B O O O B B O O O Li B O O Li O B O O B O Li O O B Li O O O B B O O O B B B B O O O B B O O O Li B O O Li O B O O B O Li O O B Li O O O B B O O O B B B B O O O B B O O O Li B O O Li O B O Cl Sr Cl Cl Sr Cl Cl Sr Cl Cl Sr Cl Cl Sr Cl Cl Sr Cl Cl Sr Cl Cl Sr Cl Cl Sr Cl Cl Sr Cl Cl Sr Cl Cl Sr Cl Cl Sr Cl Cl Sr Cl Cl Sr Cl Cl Sr Cl Cl Sr Cl Cl Sr Cl Cl Sr Cl Cl Sr Cl", "substrate_atoms": 180, "positions_from_the_learned_potential_A": [[3.43, 4.44, 6.65], [3.02, 11.36, 7.11], [3.61, 12.52, 6.75], [0.55, 16.65, 7.84], [3.73, 10.16, 7.05], [4.2, 6.62, 7.36], [4.3, 5.19, 7.2], [2.21, 3.4, 7.49], [5.08, 1.69, 7.88], [0.19, 13.89, 7.61], [1.8, 11.37, 7.75], [4.99, 7.31, 8.18], [4.43, 12.94, 7.79], [0.33, 4.69, 7.86], [3.77, 16.63, 8.16], [2.14, 14.93, 8.23], [3.62, 9.38, 8.14], [3.92, 1.16, 8.21], [1.21, 5.45, 8.57], [1.2, 14.04, 8.55], [4.65, 8.6, 8.59], [1.01, 6.83, 8.72], [2.82, 1.94, 8.7], [1.69, 10.6, 8.88], [2.83, 15.93, 9.01], [4.31, 12.28, 8.98], [2.53, 9.47, 8.99], [2.23, 4.81, 9.15], [4.98, 3.14, 9.12], [1.88, 1.34, 9.54], [1.77, 16.82, 9.53], [1.19, 13.32, 9.74], [2.34, 7.73, 9.96], [0.89, 10.91, 9.91], [0.21, 12.28, 9.97], [3.56, 15.33, 10.17], [1.12, 2.1, 10.39], [2.86, 5.01, 10.43], [3.62, 6.31, 10.44], [5.09, 9.42, 10.66], [3.82, 3.92, 10.65], [4.45, 0.6, 10.83], [4.42, 16.1, 10.9], [2.53, 13.99, 11.13], [4.8, 12.43, 11.31], [0.16, 7.61, 11.37], [1.82, 5.12, 11.45], [0.32, 1.44, 11.43], [4.42, 6.55, 11.51], [0.16, 15.42, 11.72], [3.81, 10.3, 11.78], [2.23, 8.5, 11.81], [3.8, 3.24, 11.82], [3.8, 11.66, 11.82], [1.22, 16.13, 12.26], [1.22, 7.7, 12.26], [4.82, 2.44, 12.27], [1.22, 0.64, 12.31], [2.73, 12.38, 12.34], [1.83, 4.38, 12.57], [2.86, 9.54, 12.62], [4.39, 5.85, 12.66], [2.73, 3.32, 12.7], [2.23, 15.33, 12.71], [5.16, 13.82, 12.9], [1.83, 11.72, 13.18], [1.8, 10.37, 13.2], [1.22, 7.04, 13.45], [2.58, 1.51, 13.47], [1.03, 4.64, 13.64], [0.27, 5.92, 13.67], [3.61, 8.91, 13.74], [1.03, 12.5, 13.96], [2.86, 15.49, 14.02], [3.61, 16.77, 14.05], [5.16, 3.06, 14.22], [3.81, 14.37, 14.24], [4.39, 11.04, 14.49], [4.41, 9.69, 14.51], [2.58, 7.6, 14.8], [4.82, 6.09, 14.98], [0.14, 1.25, 14.99], [1.8, 15.56, 15.03], [0.27, 11.88, 15.07], [4.41, 0.19, 15.12], [0.14, 9.04, 15.35], [3.81, 3.93, 15.39], [2.23, 2.12, 15.42], [3.8, 13.71, 15.43], [3.8, 5.29, 15.43], [1.22, 9.75, 15.87], [1.22, 1.33, 15.88], [4.82, 12.91, 15.89], [1.22, 11.11, 15.92], [2.73, 6.0, 15.95], [1.83, 14.85, 16.18], [2.86, 3.16, 16.24], [4.39, 16.32, 16.27], [2.73, 13.79, 16.31], [2.23, 8.95, 16.32], [5.16, 7.44, 16.51], [1.83, 5.34, 16.79], [1.8, 4.0, 16.81], [1.22, 0.67, 17.06], [2.58, 11.98, 17.09], [1.03, 15.11, 17.25], [0.27, 16.39, 17.28], [3.61, 2.53, 17.35], [1.03, 6.13, 17.57], [2.86, 9.12, 17.63], [3.61, 10.39, 17.66], [5.16, 13.53, 17.83], [3.81, 7.99, 17.86], [4.39, 4.66, 18.11], [4.41, 3.32, 18.12], [2.58, 1.22, 18.41], [4.82, 16.55, 18.59], [0.14, 11.72, 18.61], [1.8, 9.18, 18.65], [0.27, 5.5, 18.68], [4.41, 10.66, 18.74], [0.14, 2.66, 18.97], [3.81, 14.4, 19.0], [2.23, 12.59, 19.03], [3.8, 7.33, 19.04], [3.8, 15.75, 19.04], [1.21, 3.38, 19.49], [1.21, 11.8, 19.5], [4.8, 6.52, 19.51], [1.21, 4.73, 19.53], [2.74, 16.47, 19.57], [1.83, 8.49, 19.79], [2.85, 13.63, 19.86], [4.39, 9.93, 19.86], [2.73, 7.42, 19.93], [2.24, 2.62, 19.97], [5.15, 1.03, 20.1], [1.83, 15.81, 20.4], [1.8, 14.47, 20.41], [1.19, 11.15, 20.69], [2.73, 5.51, 20.46], [1.03, 8.75, 20.85], [0.25, 10.03, 20.89], [3.58, 13.0, 21.0], [1.03, 16.59, 21.18], [2.91, 2.79, 21.26], [3.72, 4.06, 21.26], [5.14, 7.21, 21.42], [3.85, 1.68, 21.47], [4.38, 15.11, 21.7], [4.39, 13.76, 21.77], [2.52, 11.84, 22.27], [4.76, 10.19, 22.17], [0.25, 5.4, 22.24], [1.88, 2.9, 22.29], [0.26, 15.95, 22.27], [4.5, 4.35, 22.33], [0.04, 13.13, 22.7], [3.72, 8.07, 22.55], [2.46, 6.08, 22.71], [3.84, 1.0, 22.65], [3.76, 9.46, 22.68], [1.11, 13.84, 23.32], [1.31, 5.4, 23.13], [4.76, 0.11, 23.07], [1.18, 15.2, 23.14], [2.72, 10.09, 23.32], [1.88, 2.14, 23.41], [2.56, 7.43, 22.93], [4.46, 3.63, 23.48], [2.77, 1.1, 23.53], [1.96, 13.11, 24.03], [0.35, 11.67, 24.04], [1.61, 9.39, 23.9], [1.5, 8.05, 23.47], [1.26, 4.77, 24.32], [2.77, 15.99, 23.83], [1.07, 2.39, 24.48], [0.36, 3.63, 24.42], [0.75, 9.96, 24.69], [5.02, 12.4, 43.75], [2.43, 10.98, 42.7], [2.43, 13.8, 41.74], [2.43, 10.87, 39.74], [2.43, 13.69, 38.78], [5.02, 12.31, 37.82], [2.43, 13.67, 35.8], [5.02, 12.28, 34.84], [2.44, 10.9, 33.87], [5.02, 12.26, 31.86], [2.43, 10.88, 30.89], [2.46, 13.68, 29.9], [2.38, 10.74, 27.94], [2.17, 13.44, 26.73], [4.71, 12.32, 26.11], [2.44, 8.19, 43.75], [5.01, 6.76, 42.7], [5.02, 9.59, 41.74], [5.02, 6.66, 39.74], [5.02, 9.48, 38.78], [2.44, 8.09, 37.82], [5.02, 9.46, 35.8], [2.43, 8.07, 34.84], [5.02, 6.69, 33.87], [2.43, 8.05, 31.86], [5.02, 6.67, 30.89], [5.0, 9.47, 29.95], [5.07, 6.53, 27.99], [5.12, 9.42, 26.92], [2.73, 7.86, 26.13], [5.02, 3.98, 43.75], [2.43, 2.55, 42.7], [2.43, 5.38, 41.74], [2.43, 2.45, 39.74], [2.43, 5.27, 38.78], [5.02, 3.88, 37.82], [2.43, 5.24, 35.8], [5.02, 3.86, 34.84], [2.44, 2.48, 33.87], [5.02, 3.84, 31.86], [2.43, 2.46, 30.89], [2.46, 5.26, 29.97], [2.36, 2.36, 27.92], [2.29, 5.24, 27.06], [4.74, 3.75, 26.22], [2.44, 16.61, 43.75], [5.01, 15.19, 42.7], [5.02, 1.17, 41.74], [5.02, 15.08, 39.74], [5.02, 1.06, 38.78], [2.44, 16.52, 37.82], [5.02, 1.03, 35.8], [2.43, 16.5, 34.84], [5.02, 15.11, 33.87], [2.43, 16.47, 31.86], [5.02, 15.09, 30.89], [4.99, 1.09, 29.9], [5.11, 15.03, 27.97], [0.02, 0.83, 26.93], [2.58, 16.29, 26.1]], "relaxed_positions_A": [[3.43, 4.44, 6.65], [3.02, 11.36, 7.11], [3.61, 12.52, 6.75], [0.55, 16.65, 7.84], [3.73, 10.16, 7.05], [4.2, 6.62, 7.36], [4.3, 5.19, 7.2], [2.21, 3.4, 7.49], [5.08, 1.69, 7.88], [0.19, 13.89, 7.61], [1.8, 11.37, 7.75], [4.99, 7.31, 8.18], [4.43, 12.94, 7.79], [0.33, 4.69, 7.86], [3.77, 16.63, 8.16], [2.14, 14.93, 8.23], [3.62, 9.38, 8.14], [3.92, 1.16, 8.21], [1.21, 5.45, 8.57], [1.2, 14.04, 8.55], [4.65, 8.6, 8.59], [1.01, 6.83, 8.72], [2.82, 1.94, 8.7], [1.69, 10.6, 8.88], [2.83, 15.93, 9.01], [4.31, 12.28, 8.98], [2.53, 9.47, 8.99], [2.23, 4.81, 9.15], [4.98, 3.14, 9.12], [1.88, 1.34, 9.54], [1.77, 16.82, 9.53], [1.19, 13.32, 9.74], [2.34, 7.73, 9.96], [0.89, 10.91, 9.91], [0.21, 12.28, 9.97], [3.56, 15.33, 10.17], [1.12, 2.1, 10.39], [2.86, 5.01, 10.43], [3.62, 6.31, 10.44], [5.09, 9.42, 10.66], [3.82, 3.92, 10.65], [4.45, 0.6, 10.83], [4.42, 16.1, 10.9], [2.53, 13.99, 11.13], [4.8, 12.43, 11.31], [0.16, 7.61, 11.37], [1.82, 5.12, 11.45], [0.32, 1.44, 11.43], [4.42, 6.55, 11.51], [0.16, 15.42, 11.72], [3.81, 10.3, 11.78], [2.23, 8.5, 11.81], [3.8, 3.24, 11.82], [3.8, 11.66, 11.82], [1.22, 16.13, 12.26], [1.22, 7.7, 12.26], [4.82, 2.44, 12.27], [1.22, 0.64, 12.31], [2.73, 12.38, 12.34], [1.83, 4.38, 12.57], [2.86, 9.54, 12.62], [4.39, 5.85, 12.66], [2.73, 3.32, 12.7], [2.23, 15.33, 12.71], [5.16, 13.82, 12.9], [1.83, 11.72, 13.18], [1.8, 10.37, 13.2], [1.22, 7.04, 13.45], [2.58, 1.51, 13.47], [1.03, 4.64, 13.64], [0.27, 5.92, 13.67], [3.61, 8.91, 13.74], [1.03, 12.5, 13.96], [2.86, 15.49, 14.02], [3.61, 16.77, 14.05], [5.16, 3.06, 14.22], [3.81, 14.37, 14.24], [4.39, 11.04, 14.49], [4.41, 9.69, 14.51], [2.58, 7.6, 14.8], [4.82, 6.09, 14.98], [0.14, 1.25, 14.99], [1.8, 15.56, 15.03], [0.27, 11.88, 15.07], [4.41, 0.19, 15.12], [0.14, 9.04, 15.35], [3.81, 3.93, 15.39], [2.23, 2.12, 15.42], [3.8, 13.71, 15.43], [3.8, 5.29, 15.43], [1.22, 9.75, 15.87], [1.22, 1.33, 15.88], [4.82, 12.91, 15.89], [1.22, 11.11, 15.92], [2.73, 6.0, 15.95], [1.83, 14.85, 16.18], [2.86, 3.16, 16.24], [4.39, 16.32, 16.27], [2.73, 13.79, 16.31], [2.23, 8.95, 16.32], [5.16, 7.44, 16.51], [1.83, 5.34, 16.79], [1.8, 4.0, 16.81], [1.22, 0.67, 17.06], [2.58, 11.98, 17.09], [1.03, 15.11, 17.25], [0.27, 16.39, 17.28], [3.61, 2.53, 17.35], [1.03, 6.13, 17.57], [2.86, 9.12, 17.63], [3.61, 10.39, 17.66], [5.16, 13.53, 17.83], [3.81, 7.99, 17.86], [4.39, 4.66, 18.11], [4.41, 3.32, 18.12], [2.58, 1.22, 18.41], [4.82, 16.55, 18.59], [0.14, 11.72, 18.61], [1.8, 9.18, 18.65], [0.27, 5.5, 18.68], [4.41, 10.66, 18.74], [0.14, 2.66, 18.97], [3.81, 14.4, 19.0], [2.23, 12.59, 19.03], [3.8, 7.33, 19.04], [3.8, 15.75, 19.04], [1.21, 3.38, 19.5], [1.21, 11.8, 19.5], [4.8, 6.52, 19.5], [1.22, 4.74, 19.53], [2.74, 16.48, 19.57], [1.83, 8.49, 19.79], [2.85, 13.63, 19.86], [4.38, 9.93, 19.86], [2.73, 7.42, 19.93], [2.25, 2.61, 19.97], [5.15, 1.03, 20.12], [1.83, 15.81, 20.4], [1.79, 14.47, 20.4], [1.19, 11.15, 20.69], [2.7, 5.52, 20.51], [1.02, 8.75, 20.85], [0.24, 10.04, 20.89], [3.57, 13.0, 20.99], [1.03, 16.6, 21.18], [2.92, 2.79, 21.26], [3.72, 4.06, 21.25], [5.14, 7.22, 21.46], [3.85, 1.68, 21.47], [4.38, 15.12, 21.69], [4.38, 13.77, 21.78], [2.57, 11.86, 22.34], [4.75, 10.21, 22.18], [0.26, 5.4, 22.23], [1.89, 2.91, 22.29], [0.26, 15.95, 22.27], [4.5, 4.35, 22.33], [0.02, 13.14, 22.71], [3.73, 8.06, 22.57], [2.47, 6.07, 22.7], [3.85, 1.0, 22.66], [3.76, 9.46, 22.71], [1.11, 13.83, 23.3], [1.32, 5.4, 23.13], [4.77, 0.11, 23.08], [1.18, 15.2, 23.13], [2.72, 10.08, 23.36], [1.89, 2.15, 23.42], [2.57, 7.42, 22.94], [4.45, 3.65, 23.48], [2.78, 1.11, 23.54], [1.98, 13.08, 23.97], [0.37, 11.66, 24.05], [1.6, 9.37, 23.91], [1.49, 8.04, 23.45], [1.26, 4.78, 24.32], [2.76, 16.0, 23.85], [1.06, 2.4, 24.47], [0.35, 3.64, 24.42], [0.73, 9.93, 24.69], [5.02, 12.41, 43.76], [2.43, 10.98, 42.7], [2.44, 13.81, 41.75], [2.44, 10.88, 39.75], [2.44, 13.69, 38.79], [5.02, 12.31, 37.82], [2.44, 13.67, 35.81], [5.02, 12.29, 34.84], [2.44, 10.91, 33.88], [5.02, 12.27, 31.86], [2.44, 10.88, 30.9], [2.46, 13.67, 29.86], [2.39, 10.71, 27.91], [2.19, 13.44, 26.79], [4.73, 12.34, 26.1], [2.44, 8.2, 43.76], [5.02, 6.77, 42.7], [5.02, 9.59, 41.75], [5.02, 6.67, 39.75], [5.02, 9.48, 38.79], [2.44, 8.1, 37.82], [5.02, 9.46, 35.81], [2.44, 8.08, 34.84], [5.02, 6.69, 33.88], [2.44, 8.06, 31.86], [5.02, 6.67, 30.9], [5.0, 9.48, 29.94], [5.09, 6.56, 27.99], [5.09, 9.43, 26.92], [2.79, 7.82, 26.04], [5.02, 3.99, 43.76], [2.43, 2.56, 42.7], [2.44, 5.38, 41.75], [2.44, 2.45, 39.75], [2.44, 5.27, 38.79], [5.02, 3.89, 37.82], [2.44, 5.25, 35.81], [5.02, 3.87, 34.84], [2.44, 2.48, 33.88], [5.02, 3.84, 31.86], [2.44, 2.46, 30.9], [2.47, 5.26, 29.96], [2.36, 2.36, 27.89], [2.29, 5.25, 27.06], [4.74, 3.77, 26.22], [2.44, 16.62, 43.76], [5.02, 15.19, 42.7], [5.02, 1.17, 41.75], [5.02, 15.09, 39.75], [5.02, 1.06, 38.79], [2.44, 16.52, 37.82], [5.02, 1.04, 35.81], [2.44, 16.5, 34.84], [5.02, 15.12, 33.88], [2.44, 16.48, 31.86], [5.02, 15.1, 30.9], [4.99, 1.1, 29.89], [5.09, 15.03, 27.97], [-0.01, 0.85, 26.94], [2.56, 16.28, 26.1]], "largest_force_eV_per_A": 0.043}, "notes_on_the_results": {"warnings": ["LiB₃O₅'s bare levels, and so the dipole, are those of its partly filled plane, and may be far from a real surface's. So may the line-up, where the crystals hardly bond.", "Alone, the slab of LiB₃O₅ has rearranged, moving an atom of Li by 1.3 Å. Its bare levels are that slab's, and the work is measured against it."]}, "run_times": ["structure search with the learned potential PET-MAD and D3 (240 atoms): 1,198 s on 16 vCPUs (AMD EPYC).", "r²SCAN+rVV10 potentials and edges of a bulk crystal in our DFT code, 2 runs (3 to 36 atoms): 4 to 8 s each on 16 vCPUs (AMD EPYC).", "HSE06 band edges of a bulk crystal in our DFT code (36 atoms): 11 s on 60 vCPUs (AMD EPYC).", "HSE06 band edges of a bulk crystal in our DFT code (3 atoms): 5 s on 16 vCPUs (AMD EPYC).", "r²SCAN+rVV10 relaxation of a slab in our DFT code, 3 runs (60 to 240 atoms): 61 to 969 s each on 16 vCPUs (Intel Xeon).", "r²SCAN+rVV10 single point of a slab in our DFT code, 3 runs (60 to 240 atoms): 86 to 313 s each on 16 vCPUs (AMD EPYC, Intel Xeon)."]}